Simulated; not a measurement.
{"reaction": "SiF4 + AlCl3 → SiClF3 + AlCl2F", "what": "Exchange of ligands in the gas: F on Si changes places with Cl on the Al of AlCl3.", "about": "One reaction of two uncharged molecules in the gas. The first is a precursor for atomic layer or chemical vapour deposition, a fragment of one or the product of its earlier exchanges, and the other a co-reactant, etchant, by-product or radical that it may meet. Such reactions run where doses overlap, and are only analogues of those on a surface. The reaction was listed by rule, so the same pair may react faster in another way, and its molecules may never have been made. Each is taken as a monomer, though some, such as BH3 and many of Al's, dimerise. Formulas show which atoms are joined, and no multiple bonds.", "method": {"program": "PySCF 2.15.1, in Gaussian basis sets with density fitting. Elements beyond Kr have scalar-relativistic core potentials, and lighter ones no relativity.", "search": "The learned potential OrbMol-v2 searched each molecule's shapes, conformers and spins. It sought the path from random guesses with the bonds half made, and by drawing the free molecules together, and followed each saddle down on both sides. Isomers of one complex are taken to interconvert freely.", "structures": "The lowest few forms of each molecule and the lowest path's saddles were relaxed in ωB97X-D3(BJ), in def2-TZVP with def2-SVP on C and H. So were that path's intermediates, and the reactants' complex and the deepest one where the potential binds them by over 34 kJ/mol, in one whole spin. That functional also gave the harmonic vibrations (by finite differences), the dipoles, the Mayer bond orders and the Hirshfeld charges, whose free atoms are spherical, spin-restricted Hartree–Fock ones.", "energies": "Single points on those structures in def2-TZVPD, with no counterpoise correction. ωB97M-V is the main method, and each molecule has the spin that is lowest in it. Open shells are unrestricted, and so is a singlet saddle, pair's complex or molecule with a partly filled d shell, where ωB97X-D3(BJ) finds that lower. Those states were tested for stability only in that functional, from which the others start. The d⁰ molecules of Cr, Ru and Os were tested too, unless a doubt says otherwise, but are taken as open shells only where all four functionals prefer that by 8 kJ/mol or more, since exact exchange favours it. Other singlet molecules are restricted and untested. r²SCAN has no exact exchange, and usually puts barriers too low. Spin–orbit coupling is left out, but for the levels of free O, OH and halogen atoms, which are from separate first-order PBE0 runs in our DFT code.", "CCSD(T)": "On restricted Hartree–Fock orbitals with a frozen core, in def2-TZVPP, plus MP2's change on going to def2-QZVPP. It isn't extrapolated to a complete basis. Transition metals' outer s and p shells, and the d shells of Ga to Br and In to I, are correlated in these valence bases with no counterpoise correction, which overbinds their saddles and complexes (by up to 26 kJ/mol, or 39%, in a few tests in MP2).", "thermal_terms": "Ideal gases at 1 bar, of rigid rotors with unscaled harmonic vibrations, each in one conformer. The entropy of modes under about 100 cm⁻¹ is damped by Grimme's formula. All the methods share these terms.", "rates": "Transition-state theory from the free reactants over each saddle, with Eckart's tunnelling. That is in series with their meeting, as hard spheres 5 Å across, and with the products' parting, by detailed balance with such a meeting (or for a single product, with its falling apart at kT/h). They're forward rates, in the limit of high pressure, with any complex in a steady state. An error of 10 kJ/mol changes one eightfold at 300 °C. The shared entropies' error can be tenfold too, and isn't in the spread."}, "known_errors": ["Against measurements on small molecules, ωB97M-V missed three of our five marks. Its reaction enthalpies are off by 7 kJ/mol on average (8%) in 27 cases with no transition metal, which passed, and by 20 (24%) in 14 with one, which missed. Its 16 rates of abstraction are off threefold on average, which passed. Its 12 other rates are off twentyfold, and their changes between like cases by 106%, which missed. The worst are its only two of transition metals: Ti(NMe2)4 with NH3 is ten million times too slow, for no known reason, and Fe(CO)4 with H2, which changes spin, 20,000 times too fast. Its 20 activation energies are off by 7 kJ/mol (42%), which missed. In that order CCSD(T), which lacks that Ti case, is off by 6%, 16%, elevenfold, eightfold and 21%. Four more cases have no calculated rate. Nearly all the rates are of silanes and germanes, and none is of Mo, W, Ru, Rh or Ir, nor of an exchange between centres, a silylation, an addition to an oxo or a transfer of O.", "In 47 random cases with a rate, most of them small, a separate search from other random starts gave one over ten times higher in 1 (2%), by 300,000 times, and over ten times lower in 2.", "DFT refines only the potential's lowest saddle for a stage, unless that fails. "], "molecules": {"SiF4": {"spin": "singlet", "reacting_bonds": ["Si–F 1.57 Å, order 1.20"], "charges_e": ["Si +0.69"], "dipole_D": 0.0, "symmetry_number": 12}, "AlCl3": {"spin": "singlet", "reacting_bonds": ["Al–Cl 2.07 Å, order 1.27"], "charges_e": ["Al +0.54"], "dipole_D": 0.0, "symmetry_number": 6}, "SiClF3": {"spin": "singlet", "reacting_bonds": ["Si–Cl 2.00 Å, order 1.28"], "charges_e": ["Si +0.59"], "dipole_D": 0.63, "symmetry_number": 3}, "AlCl2F": {"spin": "singlet", "reacting_bonds": ["Al–F 1.64 Å, order 1.15"], "charges_e": ["Al +0.64"], "dipole_D": 0.42, "symmetry_number": 2}}, "reaction_enthalpy_at_298_K_kJ_mol": {"ωB97M-V": 29.7, "PW6B95-D3(BJ)": 31.0, "PBE0-D3(BJ)": 30.8, "r²SCAN-D4": 30.7, "CCSD(T)": 33.6, "range": "3.9 kJ/mol, 13% of their mean size", "signs": "agree"}, "of_which_zero_point_kJ_mol": -1.0, "reaction_entropy_at_298_K_J_mol_K": 21.2, "ωB97M-V_reaction_free_energy_at_1_bar_kJ_mol": {"100 °C": 21.7, "200 °C": 19.5, "300 °C": 17.2, "400 °C": 15.0}, "paths": [{"whole_spin": "singlet", "tries": 192, "path": "The lowest found. A lower one may exist.", "stages": [{"saddle_between": "the reactants' complex and the products' complex, by descents in DFT", "imaginary_mode_cm-1": "88i", "enthalpy_over_the_free_reactants_at_298_K_kJ_mol": {"ωB97M-V": 19.4, "PW6B95-D3(BJ)": 17.7, "PBE0-D3(BJ)": 20.7, "r²SCAN-D4": 16.1, "CCSD(T)": 32.8, "range": "16.7 kJ/mol, 78% of their mean size", "signs": "agree"}, "of_which_zero_point_kJ_mol": 2.9, "entropy_at_298_K_J_mol_K": -159.4, "parting": ["Si–F 1.79 Å, order 0.66", "Al–Cl 2.21 Å, order 0.77"], "forming": ["Si–Cl 2.34 Å, order 0.66", "Al–F 1.81 Å, order 0.59"], "charge_on_the_first_reactants_atoms_e": -0.07, "structure_Å": "F 0.00 0.00 0.00; Si 1.52 0.04 -0.46; F 1.70 1.27 -1.43; F 3.26 -0.22 -0.16; F 1.54 -1.34 -1.23; Al 3.97 0.65 1.26; Cl 4.71 -0.72 2.62; Cl 1.83 1.11 1.59; Cl 5.07 2.28 0.60"}], "lowest_complexes_found": [{"what": "the reactants' complex", "enthalpy_over_the_free_reactants_at_298_K_kJ_mol": {"ωB97M-V": -30.4, "PW6B95-D3(BJ)": -28.8, "PBE0-D3(BJ)": -26.6, "r²SCAN-D4": -31.5, "range": "4.9 kJ/mol, 17% of their mean size", "signs": "agree"}, "entropy_at_298_K_J_mol_K": -129.3, "parting": ["Si–F 1.62 Å, order 0.95", "Al–Cl 2.10 Å, order 1.15"], "forming": ["Si–Cl 3.38 Å, order 0.07", "Al–F 2.05 Å, order 0.30"], "charge_on_the_first_reactants_atoms_e": 0.18}]}], "rates": {"°C": [100, 200, 300, 400], "log10_rate_constant_cm3_per_molecule_and_s": {"ωB97M-V": [-17.5, -16.8, -16.3, -16.0], "PW6B95-D3(BJ)": [-17.3, -16.6, -16.2, -15.8], "PBE0-D3(BJ)": [-17.7, -17.0, -16.5, -16.1], "r²SCAN-D4": [-17.1, -16.5, -16.0, -15.7], "CCSD(T)": [-19.4, -18.3, -17.6, -17.0], "range": [2.3, 1.8, 1.6, 1.3]}, "ωB97M-V_log10_chance_per_collision": [-8.0, -7.3, -6.9, -6.6], "ωB97M-V_limited_at_300_°C_by": "a saddle", "ωB97M-V_tunnelling_factor_at_the_highest_saddle": [1.0, 1.0, 1.0, 1.0]}, "run_times": ["search over shapes, conformers and spins, with the learned potential OrbMol-v2, 4 runs (4 to 5 atoms): 13 to 21 s each on 4 vCPUs (AMD EPYC).", "ωB97X-D3(BJ) relaxations and vibrations, and single points in four functionals, in PySCF, 2 runs (5 atoms): 58 to 79 s each on 8 vCPUs (AMD EPYC).", "ωB97X-D3(BJ) relaxations and vibrations, and single points in four functionals, in PySCF, 2 runs (4 atoms): 68 to 91 s each on 4 vCPUs (AMD EPYC).", "search for a reaction's path, with the learned potential OrbMol-v2, 2 runs (9 atoms): 190 to 288 s each on 16 vCPUs (AMD EPYC).", "ωB97X-D3(BJ) saddle search and vibrations, and single points in four functionals, in PySCF (9 atoms): 1,182 s on 16 vCPUs (AMD EPYC).", "ωB97X-D3(BJ) relaxation of a complex, its vibrations, and single points in four functionals, in PySCF (9 atoms): 555 s on 16 vCPUs (AMD EPYC).", "CCSD(T) in a triple-zeta basis, and MP2 in that and a quadruple-zeta one, in PySCF (9 atoms): 1,354 s on 16 vCPUs (AMD EPYC).", "CCSD(T) in a triple-zeta basis, and MP2 in that and a quadruple-zeta one, in PySCF, 2 runs (5 atoms): 86 to 111 s each on 8 vCPUs (AMD EPYC).", "CCSD(T) in a triple-zeta basis, and MP2 in that and a quadruple-zeta one, in PySCF, 2 runs (4 atoms): 62 to 81 s each on 4 vCPUs (AMD EPYC)."]}